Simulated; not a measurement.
{"series": "Adsorption of the compounds MBr4 on Si(100)-(2×1), with one Cl on each dimer atom", "what_changes": "the central atom M", "about": "These values are gathered from the members' own records, and the series may have further members that aren't given here. A pair of members is compared in the methods that have both. The methods disagree on it if two put it in opposite orders, each by more than any stated margin, and it's otherwise too close to tell if one is within that margin. Signs are counted likewise. A percentage is null where the mean size is within the margin. Agreement between methods doesn't show that they're right.", "quantities": [{"quantity": "adsorption energy, in eV", "methods_and_checks": ["Plane-wave PAW DFT, with one adsorbate in a periodic slab's cell. A learned potential proposed the poses, r²SCAN+rVV10 relaxed the best, and the other functionals took its lowest structure, which they relaxed again on metals and left as it was elsewhere, so another form may be lower in them. Each value is for the lowest structure found in which the adsorbate stays whole, counted from the clean slab and the free adsorbate, and is negative for binding. A member that reacted in every start, or in effect in its lowest structure, is missing. Reactions weren't searched for and no barrier was calculated, so a member with no remark on a lower product may be only metastable too. Members can also differ in their cell, as each one's coverage shows, and unlike surfaces in their slab's thickness and in how fully they're ended."], "members": [{"member": "SiBr4", "note": "0.8 per nm²; no bond to the surface; its class is unchecked against measurements", "r²SCAN+rVV10": -0.34, "rev-vdW-DF2": -0.3, "RPBE-D3": -0.31, "HSE06-D3": -0.46, "ωB97M-V": -0.39}, {"member": "TiBr4", "note": "0.8 per nm²; no bond to the surface; its class is unchecked against measurements", "r²SCAN+rVV10": -0.35, "rev-vdW-DF2": -0.31, "RPBE-D3": -0.34, "HSE06-D3": -0.5, "ωB97M-V": -0.41}, {"member": "HfBr4", "note": "0.8 per nm²; no bond to the surface; the search also met a lower product of a reaction, at -0.43 eV in r²SCAN+rVV10; its class is unchecked against measurements", "r²SCAN+rVV10": -0.37, "rev-vdW-DF2": -0.33, "RPBE-D3": -0.35, "HSE06-D3": -0.53, "ωB97M-V": -0.44}], "agreement": {"margin": 0.05, "all methods": {"on_each_member's_sign": {"agree": 3, "disagree": 0}, "on_each_pair's_order": {"agree": 0, "disagree": 0, "too_close_to_tell": 3}}, "rev-vdW-DF2 against r²SCAN+rVV10": {"on_each_member's_sign": {"agree": 3, "disagree": 0}, "on_each_pair's_order": {"agree": 0, "disagree": 0, "too_close_to_tell": 3}, "mean_difference": 0.04, "mean_absolute_difference_as_percent_of_the_mean_size": 11.3, "mean_absolute_difference_in_changes_between_members_as_percent_of_their_mean_size": null}, "RPBE-D3 against r²SCAN+rVV10": {"on_each_member's_sign": {"agree": 3, "disagree": 0}, "on_each_pair's_order": {"agree": 0, "disagree": 0, "too_close_to_tell": 3}, "mean_difference": 0.02, "mean_absolute_difference_as_percent_of_the_mean_size": 5.7, "mean_absolute_difference_in_changes_between_members_as_percent_of_their_mean_size": null}, "HSE06-D3 against r²SCAN+rVV10": {"on_each_member's_sign": {"agree": 3, "disagree": 0}, "on_each_pair's_order": {"agree": 0, "disagree": 0, "too_close_to_tell": 3}, "mean_difference": -0.143, "mean_absolute_difference_as_percent_of_the_mean_size": 40.6, "mean_absolute_difference_in_changes_between_members_as_percent_of_their_mean_size": null}, "ωB97M-V against r²SCAN+rVV10": {"on_each_member's_sign": {"agree": 3, "disagree": 0}, "on_each_pair's_order": {"agree": 0, "disagree": 0, "too_close_to_tell": 3}, "mean_difference": -0.06, "mean_absolute_difference_as_percent_of_the_mean_size": 17.0, "mean_absolute_difference_in_changes_between_members_as_percent_of_their_mean_size": null}}}]}